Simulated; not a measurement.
{"material": "I4₁md NbP(101) on I4₁/amd ZrSiO₄(100)", "family": "metals on semiconductors and insulators", "design": {"substrate": "ZrSiO4", "film": "NbP", "fit": 1}, "method": "One abrupt interface between two stoichiometric slabs in vacuum, at 0 K, with the film strained to the substrate. Indices are on the axes of each space group's standard setting. Each crystal was relaxed beforehand in r²SCAN+rVV10 in VASP. The learned potential PET-MAD ranked its faces and endings, and with D3 chose the arrangement, and but for magnetic metals and some other magnets set the film's thinning and inner displacements and each slab's far face, which DFT holds as they are. r²SCAN+rVV10 in our DFT code (PAW, 480 eV, dipole correction) relaxed up to 6 Å on each side of the interface, and the same atoms of each slab alone, for up to three pairs of endings. The values are those of the pair with the highest work of separation less the cost of its two cuts, which is the potential's less what the bare slabs gain in DFT. Band edges are those of the unstrained bulk crystals in HSE06, plus any spin–orbit shift from r²SCAN in VASP, lined up by the atoms' potentials in each slab's middle, and followed to the interface along any field there.", "check_against_measurements": {"summary": "The barriers were compared with published measurements on 249 pairs, whatever face was measured and with a pair's two barriers related by its measured gap, and were 0.45 eV off for electrons and 0.53 for holes (root mean square), with the largest misses on wide gaps. Their differences between two substrates under one metal beat predicting none, though for electrons only narrowly without the gaps of over 5 eV, but those between two metals on one substrate didn't: they were 0.44 eV off against 0.38, though 70% of those measured at 0.2 eV or more had the right sign. The works were compared with those of 62 pairs, mostly from liquid drops on ceramics or glass and then raised by 28% (the median by which the solid metals' calculated surface energies exceed their liquids' measured surface tensions), and were 0.76 J/m² too high on average, most of all on nitrides, SiC and diamond, and their differences were worse than predicting none (1.04 against 0.54 J/m²). The dipole is unchecked. Where two metals' barriers were calculated to differ by 0.65 eV or more, the measured difference was typically a third of that, so a ranking of metals is the calculation's, and may not hold in real contacts. The 25 electron barriers that were calculated at 0.6 eV or less, with 1.5 eV or more for holes, were 0.5 eV too low on average. About a fifth of the library was added after this comparison: most of its magnets, ordered alloys and semimetals, every crystal of over 24 atoms, and those with Pr, Nd or a noble gas. Eleven electron barriers with those metals, seven of them Cr's, were then 0.77 eV off, or 0.43 without Cr on BN, which was 2.2 eV too low. Three more were stopped unfinished.", "properties": {"electron barrier": {"bar": "missed, with an error in a change of substrate of 0.63 eV, against a bar of 0.40 and 1.31 for predicting no change", "least_change_taken_as_resolved": "0.65 eV"}, "hole barrier": {"bar": "missed, with an error in a change of substrate of 0.80 eV, against a bar of 0.40 and 1.71 for predicting no change", "least_change_taken_as_resolved": "0.8 eV"}}, "failed": {"a barrier's change between two metals on one substrate": "an error of 0.44 eV, against a bar of 0.40 and 0.38 for predicting no change", "work of separation": "an error in a change of 1.04 J/m², against a bar of 0.45 and 0.54 for predicting no change"}}, "known_limit": "Against measurements of liquid metals on crystals with a gap, this method's works of separation did worse than predicting no change. They are those of ideal, clean faces, and can be many times the measured ones, above all on diamond, SiC and nitrides.", "warnings": ["Nothing tests how far the two crystals would react in time, or whether this interface could be grown. Other faces, endings or oxygen contents can give very different values."], "substrate": {"formula": "ZrSiO4", "space_group": "I4_1/amd", "lattice_lengths_A": [6.605, 6.605, 5.99], "face": "(100)", "cells_in_the_ending": 1, "outer_planes_before_relaxing": "O₂, Zr₂Si₂O₄ at 1.2 Å, O₂ at 2.4 Å", "on_the_relaxed_bare_face": "each element's outermost atom lies at a depth of 0.0 Å for O, 1.1 Å for Si and 1.2 Å for Zr", "hse06_gap_eV": 6.49, "r2scan_rvv10_gap_without_spin_orbit_coupling_eV": 5.27, "spin_orbit_coupling_included": true, "bare_ionisation_energy_eV": 9.0, "bare_electron_affinity_eV": 2.51}, "film": {"formula": "NbP", "space_group": "I4_1md", "lattice_lengths_A": [3.334, 3.334, 11.399], "face": "(101)", "cells_in_the_ending": 1, "outer_planes_before_relaxing": "P, Nb at 0.5 Å, Nb at 1.3 Å, P at 2.4 Å", "on_the_relaxed_bare_face": "each element's outermost atom lies at a depth of 0.0 Å for P and 0.5 Å for Nb", "note": "The lattice lengths are the unstrained crystal's, and the bare levels the strained film's.", "bare_work_function_eV": 4.52}, "fit": "4 cells of NbP(101) on 2 of ZrSiO₄(100), with [010] along [010], in 79.1 Å² and 208 atoms; the film is strained by +0.9% and −0.9% in the plane and +0.2% along its normal", "values": {"electron_barrier_eV": 1.88, "hole_barrier_eV": 4.61, "work_of_separation_J_per_m2": 1.49, "shortest_distance_across_A": 2.09, "interface_dipole_eV": 0.13}, "standard_errors": {}, "definitions": {"electron_barrier_eV": "The substrate's conduction edge less the Fermi level.", "hole_barrier_eV": "The Fermi level less the substrate's valence edge.", "work_of_separation_J_per_m2": "The energy to part the interface into two relaxed slabs, with the film still strained.", "shortest_distance_across_A": "The shortest distance between an atom of the substrate and one of the film.", "interface_dipole_eV": "How far joining raises the film's levels against the substrate's, from where a common vacuum level puts them."}, "search": ["the learned potential PET-MAD, with D3's dispersion, relaxed 32 placings of 2 pairs of endings, and has a work of separation of 1.70 J/m² for this one", "ZrSiO₄ ends, before relaxing and in one cell of its face, in O₂, Zr₂Si₂O₄ at 1.2 Å, O₂ at 2.4 Å", "NbP ends, before relaxing and in one cell of its face, in P, Nb at 0.5 Å, Nb at 1.3 Å, P at 2.4 Å"], "other_endings": ["in the same DFT with NbP ending in P, P at 0.8 Å, Nb at 1.3 Å, Nb at 2.1 Å, which ranks 0.78 J/m² behind: electron barrier 2.74 eV, hole barrier 3.75 eV, dipole +0.23 eV and work of separation 0.87 J/m², with a bare work function of 5.49 eV for NbP and P–O nearest across (its joined cell's furthest atom, of O, moved 0.40 Å)"], "bonding": "shortest distance across 2.09 Å (Nb–O, the film's atom first); contacts within 1.17 times their covalent radii and 0.7 Å of both atoms' shortest: Nb–O 7.6 per nm² at 2.09–2.51 Å, P–Zr 7.6 per nm² at 2.71–3.23 Å", "structure": {"cell_A": [[0.0, 6.605, 0.0], [-11.979, 0.0, 0.0], [0.0, 0.0, 46.08]], "symbols": "O O Zr Zr Si Si O O O O O O O O Zr Zr Si Si O O O O O O O O Zr Zr Si Si O O O O O O O O Zr Zr Si Si O O O O O O O O Zr Zr Si Si O O O O O O O O Zr Zr Si Si O O O O O O O O Zr Zr Si Si O O O O O O O O Zr Zr Si Si O O O O O O O O Zr Zr Si Si O O O O O O O O Zr Zr Si Si O O O O O O O O Zr Zr Si Si O O O O O O O O Zr Zr Si Si O O O O O O P Nb Nb P P Nb Nb P P Nb Nb P P Nb Nb P P Nb Nb P P Nb Nb P P Nb Nb P P Nb Nb P P Nb Nb P P Nb Nb P P Nb Nb P P Nb Nb P P Nb Nb P P Nb Nb P P Nb Nb P P Nb Nb P", "substrate_atoms": 144, "positions_from_the_learned_potential_A": [[-1.24, 3.3, 6.95], [-0.26, 6.6, 6.95], [-4.56, 6.6, 8.17], [-2.92, 3.3, 8.17], [-6.02, 3.3, 8.01], [-1.47, 6.6, 8.01], [-4.88, 2.11, 7.99], [-2.6, 1.19, 7.99], [-4.88, 4.49, 7.99], [-2.6, 5.41, 7.99], [-0.49, 6.6, 9.35], [-1.01, 3.3, 9.35], [-4.09, 6.6, 10.2], [-3.4, 3.3, 10.2], [-1.48, 3.3, 11.42], [-6.01, 6.61, 11.42], [-3.0, 6.6, 11.42], [-4.48, 3.3, 11.42], [-1.93, 5.38, 11.43], [-5.55, 4.52, 11.43], [-1.93, 1.22, 11.42], [-5.55, 2.08, 11.43], [-3.42, 3.3, 12.64], [-4.07, 0.0, 12.64], [-1.07, 3.3, 13.51], [-0.42, 0.0, 13.51], [-4.49, 0.0, 14.72], [-2.99, 3.3, 14.72], [-5.99, 3.3, 14.72], [-1.5, 0.0, 14.72], [-4.92, 2.08, 14.72], [-2.57, 1.22, 14.72], [-4.92, 4.52, 14.72], [-2.57, 5.39, 14.72], [-0.42, 0.0, 15.94], [-1.07, 3.3, 15.94], [-4.07, 0.0, 16.81], [-3.42, 3.3, 16.81], [-1.5, 3.3, 18.03], [-5.99, 0.0, 18.03], [-2.99, 0.0, 18.03], [-4.49, 3.3, 18.03], [-1.92, 5.39, 18.03], [-5.57, 4.52, 18.03], [-1.92, 1.22, 18.03], [-5.57, 2.08, 18.03], [-3.42, 3.3, 19.25], [-4.07, 0.0, 19.25], [-1.07, 3.3, 20.11], [-0.42, 0.0, 20.11], [-4.49, 0.0, 21.3], [-3.0, 3.3, 21.3], [-5.99, 3.3, 21.32], [-1.5, 0.0, 21.32], [-4.91, 2.09, 21.36], [-2.58, 1.22, 21.35], [-4.91, 4.52, 21.36], [-2.58, 5.39, 21.35], [-0.44, 0.0, 22.55], [-1.12, 3.31, 22.53], [-4.08, 6.6, 23.49], [-3.37, 3.31, 23.56], [-1.44, 3.31, 24.58], [-6.01, 6.6, 24.57], [-3.0, 0.0, 24.7], [-4.5, 3.3, 24.72], [-1.94, 5.38, 24.65], [-5.55, 4.54, 24.61], [-1.94, 1.23, 24.64], [-5.55, 2.07, 24.6], [-3.67, 3.3, 26.14], [-3.97, 0.0, 26.03], [-7.23, 3.3, 6.95], [-6.25, 6.6, 6.95], [-10.55, 6.6, 8.17], [-8.91, 3.3, 8.17], [-0.03, 3.3, 8.01], [-7.46, 6.6, 8.01], [-10.87, 2.11, 7.99], [-8.59, 1.19, 7.99], [-10.87, 4.49, 7.99], [-8.59, 5.41, 7.99], [-6.48, 6.6, 9.35], [-7.0, 3.3, 9.35], [-10.08, 6.6, 10.2], [-9.39, 3.3, 10.2], [-7.47, 3.3, 11.42], [-0.02, 6.61, 11.42], [-8.99, 6.6, 11.42], [-10.47, 3.3, 11.42], [-7.92, 5.38, 11.43], [-11.54, 4.52, 11.43], [-7.92, 1.22, 11.42], [-11.54, 2.08, 11.43], [-9.41, 3.3, 12.64], [-10.06, 0.0, 12.64], [-7.06, 3.3, 13.51], [-6.41, 0.0, 13.51], [-10.48, 0.0, 14.72], [-8.98, 3.3, 14.72], [0.0, 3.3, 14.72], [-7.49, 0.0, 14.72], [-10.91, 2.08, 14.72], [-8.56, 1.22, 14.72], [-10.91, 4.52, 14.72], [-8.56, 5.39, 14.72], [-6.41, 0.0, 15.94], [-7.06, 3.3, 15.94], [-10.06, 0.0, 16.81], [-9.41, 3.3, 16.81], [-7.49, 3.3, 18.03], [0.0, 0.0, 18.03], [-8.98, 0.0, 18.03], [-10.48, 3.3, 18.03], [-7.91, 5.39, 18.03], [-11.56, 4.52, 18.03], [-7.91, 1.22, 18.03], [-11.56, 2.08, 18.03], [-9.41, 3.3, 19.25], [-10.06, 0.0, 19.25], [-7.06, 3.3, 20.11], [-6.41, 0.0, 20.11], [-10.49, 0.0, 21.29], [-8.98, 3.3, 21.27], [-0.0, 3.3, 21.32], [-7.5, 6.6, 21.3], [-10.92, 2.09, 21.34], [-8.56, 1.22, 21.32], [-10.92, 4.52, 21.34], [-8.56, 5.38, 21.32], [-6.43, 6.61, 22.53], [-7.04, 3.3, 22.56], [-10.06, 0.0, 23.37], [-9.36, 3.3, 23.38], [-7.52, 3.3, 24.59], [-0.0, 0.0, 24.6], [-8.99, 6.6, 24.58], [-10.5, 3.3, 24.51], [-7.93, 5.38, 24.59], [-11.57, 4.51, 24.4], [-7.93, 1.22, 24.59], [-11.57, 2.09, 24.4], [-9.55, 3.3, 25.82], [-10.09, 6.6, 25.77], [-0.89, 4.94, 39.13], [-4.81, 6.59, 37.92], [-1.44, 6.59, 37.27], [-3.32, 4.94, 36.78], [-0.1, 4.94, 35.89], [-3.76, 6.59, 34.86], [-0.54, 6.59, 34.04], [-2.38, 4.94, 33.53], [-11.13, 4.94, 32.72], [-2.83, 6.59, 31.63], [-11.57, 6.59, 30.86], [-1.42, 4.93, 30.35], [-4.13, 6.59, 29.41], [-1.76, 6.59, 28.53], [-4.68, 4.96, 27.6], [-0.41, 4.91, 27.25], [-6.88, 6.59, 39.13], [-10.8, 1.63, 37.92], [-7.43, 1.64, 37.27], [-9.31, 6.59, 36.78], [-6.09, 6.59, 35.89], [-9.75, 1.64, 34.86], [-6.53, 1.64, 34.04], [-8.37, 6.59, 33.53], [-5.14, 6.59, 32.72], [-8.8, 1.64, 31.68], [-5.54, 1.64, 30.81], [-7.39, 6.59, 30.4], [-10.15, 1.65, 29.55], [-7.84, 1.64, 28.61], [-10.62, 6.59, 27.78], [-6.58, 6.6, 27.21], [-0.89, 1.64, 39.13], [-4.81, 3.28, 37.92], [-1.44, 3.29, 37.27], [-3.32, 1.63, 36.78], [-0.1, 1.64, 35.89], [-3.76, 3.29, 34.86], [-0.54, 3.29, 34.04], [-2.38, 1.64, 33.53], [-11.13, 1.64, 32.72], [-2.83, 3.29, 31.63], [-11.57, 3.29, 30.86], [-1.42, 1.64, 30.35], [-4.16, 3.29, 29.42], [-1.8, 3.28, 28.49], [-4.68, 1.63, 27.6], [-0.41, 1.66, 27.25], [-6.88, 3.29, 39.13], [-10.8, 4.94, 37.92], [-7.43, 4.94, 37.27], [-9.31, 3.29, 36.78], [-6.09, 3.29, 35.89], [-9.75, 4.94, 34.86], [-6.53, 4.94, 34.04], [-8.37, 3.29, 33.53], [-5.14, 3.29, 32.72], [-8.8, 4.94, 31.68], [-5.54, 4.94, 30.81], [-7.39, 3.29, 30.4], [-10.15, 4.93, 29.55], [-7.85, 4.94, 28.61], [-10.5, 3.29, 27.74], [-6.62, 3.29, 27.2]], "relaxed_positions_A": [[-1.24, 3.3, 6.95], [-0.26, 6.6, 6.95], [-4.56, 6.6, 8.17], [-2.92, 3.3, 8.17], [-6.02, 3.3, 8.01], [-1.47, 6.6, 8.01], [-4.88, 2.11, 7.99], [-2.6, 1.19, 7.99], [-4.88, 4.49, 7.99], [-2.6, 5.41, 7.99], [-0.49, 6.6, 9.35], [-1.01, 3.3, 9.35], [-4.09, 6.6, 10.2], [-3.4, 3.3, 10.2], [-1.48, 3.3, 11.42], [-6.01, 6.61, 11.42], [-3.0, 6.6, 11.42], [-4.48, 3.3, 11.42], [-1.93, 5.38, 11.43], [-5.55, 4.52, 11.43], [-1.93, 1.22, 11.42], [-5.55, 2.08, 11.43], [-3.42, 3.3, 12.64], [-4.07, 0.0, 12.64], [-1.07, 3.3, 13.51], [-0.42, 0.0, 13.51], [-4.49, 0.0, 14.72], [-2.99, 3.3, 14.72], [-5.99, 3.3, 14.72], [-1.5, 0.0, 14.72], [-4.92, 2.08, 14.72], [-2.57, 1.22, 14.72], [-4.92, 4.52, 14.72], [-2.57, 5.39, 14.72], [-0.42, 0.0, 15.94], [-1.07, 3.3, 15.94], [-4.07, 0.0, 16.81], [-3.42, 3.3, 16.81], [-1.5, 3.3, 18.03], [-5.99, 0.0, 18.03], [-2.99, 0.0, 18.03], [-4.49, 3.3, 18.03], [-1.92, 5.39, 18.03], [-5.57, 4.52, 18.03], [-1.92, 1.22, 18.03], [-5.57, 2.08, 18.03], [-3.42, 3.3, 19.25], [-4.07, 0.0, 19.25], [-1.07, 3.3, 20.11], [-0.42, 0.0, 20.11], [-4.49, -0.0, 21.34], [-3.0, 3.3, 21.35], [-5.99, 3.3, 21.33], [-1.5, 0.0, 21.33], [-4.91, 2.09, 21.35], [-2.58, 1.21, 21.34], [-4.91, 4.52, 21.35], [-2.58, 5.39, 21.34], [-0.43, 0.0, 22.55], [-1.12, 3.3, 22.53], [-4.09, 6.6, 23.47], [-3.37, 3.3, 23.53], [-1.46, 3.3, 24.65], [-6.0, 6.6, 24.61], [-3.01, 0.0, 24.68], [-4.5, 3.3, 24.69], [-1.95, 5.38, 24.62], [-5.56, 4.53, 24.59], [-1.96, 1.23, 24.62], [-5.55, 2.07, 24.59], [-3.62, 3.3, 26.09], [-4.01, -0.0, 25.98], [-7.23, 3.3, 6.95], [-6.25, 6.6, 6.95], [-10.55, 6.6, 8.17], [-8.91, 3.3, 8.17], [-0.03, 3.3, 8.01], [-7.46, 6.6, 8.01], [-10.87, 2.11, 7.99], [-8.59, 1.19, 7.99], [-10.87, 4.49, 7.99], [-8.59, 5.41, 7.99], [-6.48, 6.6, 9.35], [-7.0, 3.3, 9.35], [-10.08, 6.6, 10.2], [-9.39, 3.3, 10.2], [-7.47, 3.3, 11.42], [-0.02, 6.61, 11.42], [-8.99, 6.6, 11.42], [-10.47, 3.3, 11.42], [-7.92, 5.38, 11.43], [-11.54, 4.52, 11.43], [-7.92, 1.22, 11.42], [-11.54, 2.08, 11.43], [-9.41, 3.3, 12.64], [-10.06, 0.0, 12.64], [-7.06, 3.3, 13.51], [-6.41, 0.0, 13.51], [-10.48, 0.0, 14.72], [-8.98, 3.3, 14.72], [0.0, 3.3, 14.72], [-7.49, 0.0, 14.72], [-10.91, 2.08, 14.72], [-8.56, 1.22, 14.72], [-10.91, 4.52, 14.72], [-8.56, 5.39, 14.72], [-6.41, 0.0, 15.94], [-7.06, 3.3, 15.94], [-10.06, 0.0, 16.81], [-9.41, 3.3, 16.81], [-7.49, 3.3, 18.03], [0.0, 0.0, 18.03], [-8.98, 0.0, 18.03], [-10.48, 3.3, 18.03], [-7.91, 5.39, 18.03], [-11.56, 4.52, 18.03], [-7.91, 1.22, 18.03], [-11.56, 2.08, 18.03], [-9.41, 3.3, 19.25], [-10.06, 0.0, 19.25], [-7.06, 3.3, 20.11], [-6.41, 0.0, 20.11], [-10.49, 0.0, 21.32], [-8.98, 3.3, 21.31], [-0.01, 3.3, 21.34], [-7.5, 6.61, 21.32], [-10.92, 2.09, 21.33], [-8.56, 1.22, 21.31], [-10.92, 4.52, 21.33], [-8.56, 5.38, 21.31], [-6.43, 6.6, 22.53], [-7.05, 3.3, 22.55], [-10.05, 0.0, 23.37], [-9.36, 3.3, 23.37], [-7.51, 3.3, 24.62], [-0.01, 0.0, 24.64], [-8.99, 6.6, 24.59], [-10.51, 3.3, 24.5], [-7.92, 5.38, 24.61], [-11.57, 4.52, 24.38], [-7.92, 1.22, 24.61], [-11.58, 2.09, 24.39], [-9.56, 3.3, 25.81], [-10.11, 6.6, 25.76], [-0.85, 4.94, 39.17], [-4.77, 6.59, 37.95], [-1.4, 6.59, 37.31], [-3.28, 4.94, 36.81], [-0.06, 4.94, 35.92], [-3.73, 6.59, 34.89], [-0.5, 6.59, 34.08], [-2.34, 4.94, 33.56], [-11.09, 4.94, 32.76], [-2.8, 6.59, 31.66], [-11.54, 6.59, 30.9], [-1.39, 4.93, 30.37], [-4.11, 6.59, 29.44], [-1.75, 6.59, 28.54], [-4.67, 4.96, 27.62], [-0.42, 4.92, 27.21], [-6.84, 6.59, 39.17], [-10.76, 1.63, 37.95], [-7.39, 1.64, 37.31], [-9.27, 6.59, 36.81], [-6.05, 6.59, 35.92], [-9.72, 1.64, 34.89], [-6.49, 1.64, 34.08], [-8.33, 6.59, 33.56], [-5.1, 6.59, 32.76], [-8.78, 1.64, 31.71], [-5.51, 1.64, 30.85], [-7.37, 6.59, 30.43], [-10.14, 1.64, 29.57], [-7.83, 1.64, 28.62], [-10.57, 6.59, 27.79], [-6.55, 6.59, 27.25], [-0.85, 1.64, 39.17], [-4.77, 3.28, 37.95], [-1.4, 3.29, 37.31], [-3.28, 1.63, 36.81], [-0.06, 1.64, 35.92], [-3.73, 3.29, 34.89], [-0.5, 3.29, 34.08], [-2.34, 1.64, 33.56], [-11.09, 1.64, 32.76], [-2.8, 3.29, 31.67], [-11.54, 3.29, 30.9], [-1.39, 1.64, 30.37], [-4.13, 3.29, 29.44], [-1.77, 3.29, 28.5], [-4.67, 1.62, 27.62], [-0.42, 1.65, 27.21], [-6.84, 3.29, 39.17], [-10.76, 4.94, 37.95], [-7.39, 4.94, 37.31], [-9.27, 3.29, 36.81], [-6.05, 3.29, 35.92], [-9.72, 4.94, 34.89], [-6.49, 4.94, 34.08], [-8.33, 3.29, 33.56], [-5.1, 3.29, 32.76], [-8.78, 4.94, 31.71], [-5.51, 4.94, 30.85], [-7.37, 3.29, 30.44], [-10.14, 4.93, 29.57], [-7.83, 4.94, 28.62], [-10.49, 3.29, 27.74], [-6.61, 3.29, 27.22]], "largest_force_eV_per_A": 0.024}, "run_times": ["structure search with the learned potential PET-MAD and D3 (208 atoms): 756 s on 16 vCPUs (AMD EPYC).", "r²SCAN+rVV10 potentials and edges of a bulk crystal in our DFT code (12 atoms): 5 s on 16 vCPUs (AMD EPYC).", "HSE06 band edges of a bulk crystal in our DFT code (12 atoms): 9 s on 16 vCPUs (AMD EPYC).", "r²SCAN+rVV10 relaxation of a slab in our DFT code, 5 runs (64 to 208 atoms): 80 to 1,372 s each on 16 vCPUs (AMD EPYC, Intel Xeon).", "r²SCAN+rVV10 single point of a slab in our DFT code, 2 runs (208 atoms): 241 to 264 s each on 60 vCPUs (AMD EPYC).", "r²SCAN+rVV10 single point of a slab in our DFT code, 3 runs (64 to 144 atoms): 33 to 130 s each on 16 vCPUs (AMD EPYC)."]}